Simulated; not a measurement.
{"property": "ideal shear strength", "host": "ZnO", "host_structure": "wurtzite", "load": "shear on (0 0 0 1) along [1 -1 0 0]", "hydrostatic_pressure_GPa": 4, "series": ["The ideal strength of wurtzite ZnO in shear on (0 0 0 1) along [1 -1 0 0], by pressure"], "definition": "The crystal's (0 0 0 1) planes, whose normal is z, are sheared evenly towards [1 -1 0 0], which is x, with its atoms and the other five stresses relaxed. The pressure, which is negative in tension, is applied first and kept. Strains are from that state, and stresses are beyond it. The ideal strength is the first peak of the true stress against the engineering strain, along a path that keeps the cell's periodicity and the symmetry that the load leaves. It is an upper bound for a crystal with no defects, and real ones usually fail far below it.", "method": "r²SCAN, PBEsol and RPBE each relaxed the crystal and followed its own path, in VASP 6.6.1 (a patched build), in a cell of 4 atoms with 3,000 k-points and Gaussian smearing of 0.1 eV. All values are from plane waves to 600 eV and the PAW datasets Zn_GW and O_GW_new. Stresses were corrected for the basis's Pulay stress. An optimiser of ours relaxed whatever the load's symmetry leaves free, until what was left should change the stress by about 1% or 0.02 GPa, though a point, even the peak, can be some 6% high where the crystal is about to give way. The highest point was then nudged, within that symmetry, and relaxed again more tightly. A fall of under 2% or 0.03 GPa isn't counted as a peak. The peak is the highest calculated point, so its strain can be off by half a step, and its stress can be about 2% low. HSE06 is a single point at r²SCAN's peak, on 144 k-points. Its stress is the slope of its energy along that path, with r²SCAN's change to the finer mesh added, so it only estimates its own peak. The runs had no spin. r²SCAN's path was tested near its highest stress, and further back if it was unstable there. The test took the phonons by finite displacements (Phonopy), at the 8 wavevectors of a supercell of 32 atoms with 72 k-points, and long waves in every direction from the elastic constants under that stress. It misses instabilities at other wavevectors, and any that has healed by that strain. Wavevectors are in the conventional cell's reciprocal vectors. Gaps are those on the k-mesh. There is no spin–orbit coupling, zero-point motion or temperature.", "known_errors": "Values of this sort haven't been checked against measurements. In a sample of cases, a finer k-mesh with less smearing moved most peaks by under 1%, but several metals' by up to 7%. Where a curve pauses, the mesh can also decide whether that pause counts as the first peak, and so change the value severalfold. Single points in a second code, our DFT code, on the same structures gave most peak stresses within 2%, and all over 1 GPa within 6%. Where PBEsol's peak was estimated in the same way as HSE06's, as a test, it missed that functional's own by 1% at the median, but by over 10% in a few cases.", "peak_stress_GPa": {"r2SCAN": 7.21, "PBEsol": 7.0, "RPBE": 7.54, "HSE06": 8.38}, "agreement": "The methods span 1.38 GPa, or 18% of their mean size.", "strain_at_the_peak_percent": {"r2SCAN": 31.5, "PBEsol": 31.5, "RPBE": 33.4}, "how_the_path_ends": {"r2SCAN, PBEsol and RPBE": "The stress passes through a smooth peak."}, "earlier_instability": "In r²SCAN no tested phonon or long wave is clearly unstable at a strain of 28.0%, where the stress is 98% of its highest.", "unstrained_crystal": {"space_group": "P6_3mc (186)", "conventional_cell_to_which_the_indices_refer": {"r2SCAN": {"a_ang": 3.213, "c_ang": 5.172, "gamma": 120.0}, "PBEsol": {"a_ang": 3.203, "c_ang": 5.171, "gamma": 120.0}, "RPBE": {"a_ang": 3.285, "c_ang": 5.297, "gamma": 120.0}}, "structure_r2SCAN": {"cell_ang": [[2.783, 1.607, 0.0], [-2.783, 1.607, 0.0], [0.0, 0.0, 5.172]], "atoms_ang": ["Zn -0.928 1.607 -0.008", "Zn 0.928 1.607 2.578", "O -0.928 1.607 1.957", "O 0.928 1.607 4.543"]}}, "path_r2SCAN": {"columns": ["strain_percent", "stress_GPa", "enthalpy_meV_per_atom", "volume_change_percent", "strain_along_z_percent", "the_Zn–O_bond_that_stretches_most_ang", "gap_eV"], "rows": ["0.0 | 0.0 | 0.0 | 0.0 | 0.0 | 1.965 | 1.27", "1.4 | 0.5 | 0.3 | 0.0 | 0.0 | 1.965 | 1.27", "3.5 | 1.24 | 1.6 | -0.1 | 0.0 | 1.965 | 1.25", "7.0 | 2.42 | 6.2 | -0.3 | 0.1 | 1.965 | 1.22", "10.5 | 3.5 | 13.7 | -0.6 | 0.3 | 1.967 | 1.19", "14.0 | 4.48 | 24.0 | -1.0 | 0.4 | 1.969 | 1.16", "17.5 | 5.33 | 36.8 | -1.6 | 0.5 | 1.974 | 1.14", "21.0 | 6.06 | 51.6 | -2.3 | 0.5 | 1.98 | 1.13", "24.5 | 6.64 | 68.2 | -3.2 | 0.5 | 1.99 | 1.13", "28.0 | 7.06 | 86.1 | -4.1 | 0.5 | 2.003 | 1.13", "31.5 | 7.21 | 104.4 | -5.2 | 0.5 | 2.023 | 1.14", "35.0 | 7.06 | 122.4 | -6.4 | 0.5 | 2.051 | 1.15"]}, "tests_of_stability_r2SCAN": {"columns": ["strain_percent", "lowest_phonon", "stiffness_of_the_softest_long_wave_GPa"], "rows": ["28.0 | 1.45 THz at q = (0, 0, 0.5) | 8.5"]}, "path_PBEsol_strain_percent_and_stress_GPa": "0.0 0.0; 1.4 0.47; 3.5 1.16; 7.0 2.28; 10.5 3.34; 14.0 4.3; 17.5 5.12; 21.0 5.82; 24.5 6.39; 28.0 6.79; 31.5 7.0; 35.0 6.88; 38.5 6.07", "path_RPBE_strain_percent_and_stress_GPa": "0.0 0.0; 1.4 0.49; 3.5 1.22; 7.0 2.4; 10.5 3.51; 14.0 4.52; 17.5 5.41; 21.0 6.17; 24.5 6.78; 28.0 7.23; 31.5 7.5; 33.4 7.54; 35.0 7.52; 36.8 7.28; 38.5 6.43", "at_the_highest_stress_r2SCAN": {"space_group": "Cm (8)", "stresses_xx_yy_zz_yz_xz_xy_GPa_tension_positive": [0.0, 0.01, -0.01, 0.0, 7.21, 0.0], "bonds_in_the_cell_with_their_lengths_unstrained_and_here_ang": ["1 Zn–O: 1.96 to 2.01", "1 Zn–O: 1.97 to 2.02", "1 Zn–O: 1.96 to 1.99", "2 Zn–O: 1.96 to 1.97", "2 Zn–O: 1.96 to 1.95", "1 Zn–O: 1.97 to 1.95"], "structure": {"cell_ang": [[2.605, 1.618, 0.0], [-2.605, 1.618, 0.0], [1.629, 0.0, 5.197]], "atoms_ang": ["Zn -0.921 1.618 0.068", "Zn 1.537 1.618 2.688", "O -0.299 1.618 1.915", "O 2.541 1.618 4.445"]}}, "gaps_there_on_HSE06's_mesh_eV": {"HSE06": 2.33, "r2SCAN": 1.14}, "run_times": ["r²SCAN relaxation of the crystal, in VASP, 2 runs (4 atoms): 239 to 609 s each on 16 vCPUs (AMD EPYC).", "r²SCAN relaxations along the path, in VASP, 3 runs (4 atoms): 1,255 to 1,724 s each on 16 vCPUs (AMD EPYC, Intel Xeon).", "HSE06 single point at the peak, in VASP (4 atoms): 665 s on 32 vCPUs (AMD EPYC).", "r²SCAN single point at the peak, in VASP (4 atoms): 42 s on 16 vCPUs (AMD EPYC).", "r²SCAN phonons and stiffness of the unstrained crystal, in VASP (32 atoms): 4,024 s on 32 vCPUs (AMD EPYC).", "r²SCAN phonons and stiffness of the strained crystal, in VASP (32 atoms): 6,700 s on 32 vCPUs (Intel Xeon).", "PBEsol relaxation of the crystal, in VASP (4 atoms): 62 s on 16 vCPUs (Intel Xeon).", "PBEsol relaxations along the path, in VASP, 2 runs (4 atoms): 524 to 1,241 s each on 16 vCPUs (AMD EPYC, Intel Xeon).", "RPBE relaxation of the crystal, in VASP (4 atoms): 88 s on 16 vCPUs (AMD EPYC).", "RPBE relaxations along the path, in VASP, 2 runs (4 atoms): 374 to 1,225 s each on 16 vCPUs (AMD EPYC)."]}